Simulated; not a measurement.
{"material": "Pnnm InS(010) on F-43m CdSe(110)", "family": "junctions of semiconductors and insulators", "design": {"substrate": "CdSe F-43m", "film": "InS", "fit": 1}, "method": "One abrupt interface between two stoichiometric slabs in vacuum, at 0 K, with the film strained to the substrate. Indices are on the axes of each space group's standard setting. Each crystal was relaxed beforehand in r²SCAN+rVV10 in VASP. The learned potential PET-MAD ranked its faces and endings, and with D3 chose the arrangement, and but for magnetic metals and some other magnets set the film's thinning and inner displacements and each slab's far face, which DFT holds as they are. r²SCAN+rVV10 in our DFT code (PAW, 480 eV, dipole correction) relaxed up to 6 Å on each side of the interface, and the same atoms of each slab alone, for up to three pairs of endings. The values are those of the pair with the highest work of separation less the cost of its two cuts, which is the potential's less what the bare slabs gain in DFT. Band edges are those of the unstrained bulk crystals in HSE06, plus any spin–orbit shift from r²SCAN in VASP, lined up by the atoms' potentials in each slab's middle, and followed to the interface along any field there.", "check_against_measurements": {"summary": "The valence offsets were compared with published measurements on 103 pairs, whatever face was measured, and the conduction offsets on 40, many of them derived from measured gaps. They were 0.91 and 0.93 eV off (root mean square). Half of the valence offsets were within 0.38 eV, but 19 missed by over 1 eV, and the worst by 3.9 eV. Sorted afterwards, those with a face that is said to be made neutral by a partly filled plane, or with a warning of a field, did no better than predicting no change, and those with a gap of over 6 eV were about 1.2 eV off. The work and the dipole are unchecked. About a fifth of the library was added after this comparison: most of its magnets, ordered alloys and semimetals, every crystal of over 24 atoms, and those with Pr, Nd or a noble gas.", "properties": {"valence offset": {"bar": "missed, with a mean error in a change of 0.92 eV, against a bar of 0.35 and 1.76 for predicting no change", "least_change_taken_as_resolved": "0.95 eV"}, "conduction offset": {"bar": "missed, with a mean error in a change of 0.70 eV, against a bar of 0.35 and 1.42 for predicting no change", "least_change_taken_as_resolved": "0.95 eV"}}}, "known_limit": "Our DFT code often warns that a k-mesh, which is shifted off Γ, lacks the crystal's symmetry. For 107 bulk crystals with that warning, the HSE06 gaps were within 0.1 eV of VASP's. Its effect on the slabs is untested.", "warnings": ["Nothing tests how far the two crystals would react in time, or whether this interface could be grown. Other faces, endings or oxygen contents can give very different values."], "substrate": {"formula": "CdSe", "space_group": "F-43m", "lattice_lengths_A": [6.111, 6.111, 6.111], "face": "(110)", "cells_in_the_ending": 1, "outer_planes_before_relaxing": "CdSe, CdSe at 2.2 Å", "on_the_relaxed_bare_face": "each element's outermost atom lies at a depth of 0.0 Å for Se and 0.7 Å for Cd", "hse06_gap_eV": 1.39, "r2scan_rvv10_gap_without_spin_orbit_coupling_eV": 1.01, "spin_orbit_coupling_included": true, "bare_ionisation_energy_eV": 6.18, "bare_electron_affinity_eV": 4.79}, "film": {"formula": "InS", "space_group": "Pnnm", "lattice_lengths_A": [4.488, 10.7, 3.954], "face": "(010)", "cells_in_the_ending": 1, "outer_planes_before_relaxing": "S, In at 0.4 Å, In at 2.9 Å", "on_the_relaxed_bare_face": "each element's outermost atom lies at a depth of 0.0 Å for S and 1.0 Å for In", "note": "The lattice lengths are the unstrained crystal's, and the bare levels the strained film's.", "hse06_gap_eV": 1.89, "r2scan_rvv10_gap_without_spin_orbit_coupling_eV": 1.48, "spin_orbit_coupling_included": true, "bare_ionisation_energy_eV": 6.82, "bare_electron_affinity_eV": 4.93}, "fit": "3 cells of InS(010) on 2 of CdSe(110), with [100] along [1-10], in 52.8 Å² and 104 atoms; the film is strained by +3.0% and −3.7% in the plane and +0.9% along its normal", "values": {"valence_offset_eV": 0.22, "conduction_offset_eV": 0.72, "work_of_separation_J_per_m2": 0.72, "shortest_distance_across_A": 2.51, "interface_dipole_eV": 0.86, "alignment": "staggered (type II), with the lower conduction edge in CdSe and the higher valence edge in InS"}, "standard_errors": {}, "definitions": {"valence_offset_eV": "The film's valence edge less the substrate's.", "conduction_offset_eV": "The film's conduction edge less the substrate's.", "work_of_separation_J_per_m2": "The energy to part the interface into two relaxed slabs, with the film still strained.", "shortest_distance_across_A": "The shortest distance between an atom of the substrate and one of the film.", "interface_dipole_eV": "How far joining raises the film's levels against the substrate's, from where a common vacuum level puts them."}, "search": ["the learned potential PET-MAD, with D3's dispersion, relaxed 32 placings, and has a work of separation of 0.71 J/m² for this one", "CdSe ends, before relaxing and in one cell of its face, in CdSe, CdSe at 2.2 Å", "InS ends, before relaxing and in one cell of its face, in S, In at 0.4 Å, In at 2.9 Å"], "other_endings": [], "bonding": "shortest distance across 2.51 Å (S–Cd, the film's atom first); contacts within 1.17 times their covalent radii and 0.7 Å of both atoms' shortest: S–Cd 3.8 per nm² at 2.51–2.52 Å, In–Se 3.8 per nm² at 2.73–2.77 Å", "structure": {"cell_A": [[4.321, 0.0, 0.0], [0.0, 12.222, 0.0], [0.0, 0.0, 64.0]], "symbols": "Cd Se Cd Se Cd Se Cd Se Cd Se Cd Se Cd Se Cd Se Cd Se Cd Se Cd Se Cd Se Cd Se Cd Se Cd Se Cd Se Cd Se Cd Se Cd Se Cd Se Cd Se Cd Se S In In S S In In S S In In S S In In S S In In S S In In S S In In S S In In S S In In S S In In S S In In S S In In S S In In S S In In S S In In S", "substrate_atoms": 44, "positions_from_the_learned_potential_A": [[0.0, 0.48, 8.04], [2.17, 1.69, 7.3], [2.17, 3.07, 9.53], [0.0, 4.6, 9.7], [0.01, 0.04, 11.85], [2.16, 1.57, 11.76], [2.16, 3.06, 13.96], [0.0, 4.58, 13.96], [0.0, 0.0, 16.12], [2.16, 1.53, 16.12], [2.16, 3.06, 18.28], [0.0, 4.58, 18.28], [0.0, 0.0, 20.44], [2.16, 1.53, 20.44], [2.16, 3.06, 22.6], [0.0, 4.58, 22.6], [0.01, 12.04, 24.86], [2.17, 1.34, 24.66], [2.15, 3.11, 26.56], [4.31, 4.54, 26.47], [0.07, 0.5, 28.91], [2.23, 2.09, 28.98], [0.0, 6.59, 8.04], [2.17, 7.8, 7.3], [2.17, 9.18, 9.53], [0.0, 10.71, 9.7], [0.01, 6.15, 11.85], [2.16, 7.68, 11.76], [2.16, 9.17, 13.96], [0.0, 10.69, 13.96], [0.0, 6.11, 16.12], [2.16, 7.64, 16.12], [2.16, 9.17, 18.28], [0.0, 10.69, 18.28], [0.0, 6.11, 20.44], [2.16, 7.64, 20.44], [2.16, 9.17, 22.6], [0.0, 10.69, 22.6], [0.02, 6.36, 24.58], [2.17, 7.85, 24.9], [2.16, 9.15, 27.31], [0.01, 10.74, 27.2], [0.06, 5.58, 28.79], [2.23, 7.13, 29.02], [3.94, 9.03, 56.7], [2.89, 11.07, 55.77], [1.62, 11.06, 53.29], [0.06, 9.02, 52.95], [2.22, 11.06, 50.85], [3.78, 9.02, 50.49], [0.47, 8.95, 47.9], [2.02, 10.99, 47.54], [4.18, 8.95, 45.45], [2.63, 10.99, 45.09], [1.62, 11.06, 42.5], [0.07, 9.02, 42.14], [2.22, 11.06, 40.05], [3.78, 9.02, 39.69], [0.47, 8.95, 37.1], [2.02, 10.99, 36.74], [4.19, 8.92, 34.66], [2.73, 10.99, 34.38], [1.34, 10.77, 32.07], [4.29, 9.03, 31.11], [3.94, 4.96, 56.7], [2.89, 7.0, 55.77], [1.62, 6.98, 53.29], [0.06, 4.95, 52.95], [2.22, 6.98, 50.85], [3.78, 4.95, 50.49], [0.47, 4.88, 47.9], [2.02, 6.91, 47.54], [4.18, 4.88, 45.45], [2.63, 6.92, 45.09], [1.62, 6.99, 42.5], [0.07, 4.95, 42.14], [2.22, 6.98, 40.05], [3.78, 4.95, 39.69], [0.47, 4.88, 37.1], [2.02, 6.91, 36.74], [4.16, 4.88, 34.63], [2.57, 6.9, 34.24], [1.5, 7.05, 31.61], [0.14, 4.81, 31.2], [3.94, 0.88, 56.7], [2.89, 2.92, 55.77], [1.62, 2.91, 53.29], [0.06, 0.87, 52.95], [2.22, 2.91, 50.85], [3.78, 0.87, 50.49], [0.47, 0.81, 47.9], [2.02, 2.84, 47.54], [4.18, 0.8, 45.45], [2.63, 2.84, 45.09], [1.62, 2.91, 42.5], [0.07, 0.88, 42.14], [2.22, 2.91, 40.05], [3.78, 0.87, 39.69], [0.47, 0.81, 37.1], [2.02, 2.84, 36.74], [4.2, 0.83, 34.67], [2.58, 2.85, 34.23], [1.6, 2.73, 31.56], [0.05, 0.59, 31.44]], "relaxed_positions_A": [[0.0, 0.48, 8.04], [2.17, 1.69, 7.3], [2.17, 3.07, 9.53], [0.0, 4.6, 9.7], [0.01, 0.04, 11.85], [2.16, 1.57, 11.76], [2.16, 3.06, 13.96], [0.0, 4.58, 13.96], [0.0, 0.0, 16.12], [2.16, 1.53, 16.12], [2.16, 3.06, 18.28], [0.0, 4.58, 18.28], [0.0, 0.0, 20.44], [2.16, 1.53, 20.44], [2.16, 3.06, 22.6], [0.0, 4.58, 22.6], [0.01, 12.04, 24.87], [2.17, 1.33, 24.64], [2.14, 3.1, 26.55], [4.31, 4.53, 26.45], [0.05, 0.5, 28.92], [2.22, 2.08, 28.97], [0.0, 6.59, 8.04], [2.17, 7.8, 7.3], [2.17, 9.18, 9.53], [0.0, 10.71, 9.7], [0.01, 6.15, 11.85], [2.16, 7.68, 11.76], [2.16, 9.17, 13.96], [0.0, 10.69, 13.96], [0.0, 6.11, 16.12], [2.16, 7.64, 16.12], [2.16, 9.17, 18.28], [0.0, 10.69, 18.28], [0.0, 6.11, 20.44], [2.16, 7.64, 20.44], [2.16, 9.17, 22.6], [0.0, 10.69, 22.6], [0.01, 6.37, 24.59], [2.17, 7.86, 24.9], [2.15, 9.15, 27.33], [0.0, 10.73, 27.19], [0.05, 5.56, 28.8], [2.23, 7.11, 29.0], [3.95, 9.03, 56.7], [2.9, 11.07, 55.77], [1.63, 11.05, 53.29], [0.08, 9.02, 52.96], [2.24, 11.05, 50.85], [3.8, 9.02, 50.49], [0.48, 8.95, 47.9], [2.04, 10.98, 47.54], [4.2, 8.95, 45.45], [2.64, 10.99, 45.1], [1.64, 11.05, 42.5], [0.08, 9.02, 42.15], [2.24, 11.05, 40.05], [3.8, 9.02, 39.7], [0.48, 8.95, 37.1], [2.04, 10.98, 36.74], [4.21, 8.91, 34.65], [2.76, 11.0, 34.39], [1.31, 10.76, 32.11], [4.3, 9.04, 31.08], [3.95, 4.95, 56.7], [2.9, 6.99, 55.77], [1.63, 6.98, 53.29], [0.08, 4.94, 52.96], [2.24, 6.98, 50.85], [3.8, 4.94, 50.49], [0.48, 4.88, 47.9], [2.04, 6.91, 47.54], [4.2, 4.87, 45.45], [2.64, 6.91, 45.1], [1.64, 6.98, 42.5], [0.08, 4.94, 42.15], [2.24, 6.98, 40.05], [3.8, 4.94, 39.7], [0.48, 4.88, 37.1], [2.04, 6.91, 36.74], [4.17, 4.88, 34.63], [2.57, 6.9, 34.25], [1.48, 7.05, 31.62], [0.13, 4.8, 31.19], [3.95, 0.88, 56.7], [2.9, 2.92, 55.77], [1.63, 2.9, 53.29], [0.08, 0.87, 52.96], [2.24, 2.91, 50.85], [3.8, 0.87, 50.49], [0.48, 0.8, 47.9], [2.04, 2.84, 47.54], [4.2, 0.8, 45.45], [2.64, 2.84, 45.1], [1.64, 2.91, 42.5], [0.08, 0.87, 42.15], [2.24, 2.91, 40.05], [3.8, 0.87, 39.7], [0.48, 0.8, 37.1], [2.04, 2.84, 36.74], [4.22, 0.83, 34.67], [2.59, 2.85, 34.26], [1.59, 2.72, 31.59], [0.04, 0.58, 31.44]], "largest_force_eV_per_A": 0.043}, "run_times": ["structure search with the learned potential PET-MAD and D3 (104 atoms): 145 s on 16 vCPUs (AMD EPYC).", "r²SCAN+rVV10 potentials and edges of a bulk crystal in our DFT code, 2 runs (2 to 8 atoms): 6 to 10 s each on 16 vCPUs (Intel Xeon).", "HSE06 band edges of a bulk crystal in our DFT code, 2 runs (2 to 8 atoms): 8 to 11 s each on 16 vCPUs (AMD EPYC, Intel Xeon).", "r²SCAN+rVV10 relaxation of a slab in our DFT code, 3 runs (44 to 104 atoms): 47 to 430 s each on 16 vCPUs (AMD EPYC, Intel Xeon).", "r²SCAN+rVV10 single point of a slab in our DFT code, 3 runs (44 to 104 atoms): 41 to 387 s each on 16 vCPUs (Intel Xeon)."]}